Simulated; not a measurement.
{"property": "how strain changes a point defect's energies", "host": "hexagonal La2O3", "formula": "La2O3", "defect": "Sb on a site of La", "symbol": "Sb_La", "method": "Plane-wave PAW DFT, in a supercell of 120 sites with one k-point away from Γ, Gaussian smearing of 0.01 eV and no symmetry, at 0 K and without vibrations, dispersion or spin–orbit coupling. Each charge starts from its own lowest site, structure and spin, which a search of many sites, rebonded shapes and random moves had found in r²SCAN and HSE06, without strain. HSE06 relaxed the atoms to 0.005 eV/Å without strain, and to 0.01 at each strain of the series. DD-r²SCAN and r²SCAN each moved the atoms again, without strain. Each method has its own lattice and elastic constants, and its cutoff's middle is 510 eV in HSE06, 570 eV in DD-r²SCAN and 570 eV in r²SCAN. DD-r²SCAN is a dielectric-dependent global hybrid on r²SCAN, whose 22.5% of exact exchange is the inverse of r²SCAN's optical permittivity. Each relaxed cell was searched for lower electronic states. A strained one starts from the unstrained structure and magnetic order, so another form may come lower under strain. Dipoles come from the stress less the perfect supercell's, averaged over the defect's own symmetry. Charged formation energies have Kumagai and Oba's correction, with r²SCAN's static permittivity and its slope in the strain. Their dipoles take the band edge's own slope, in place of the program's estimated offset.", "known_error": "Against measurements, and as a share of their mean size, HSE06 missed the volumes of 12 dopants in Si, Ge, GaAs and diamond by 20% on average, the pressure shifts of 16 levels in Si, Ge, GaAs and InP by 19%, and the traceless dipoles of 6 defects in Si and diamond by 26%, with every clear sign right. Most of those levels' shifts are largely the band's own. No other host was checked, and so no oxide or nitride.", "definitions": "Strain and stress are positive in tension. The conventional cell's a lies along x and its b in the plane of x and y, and tensors are listed as xx, yy, zz, yz, xz and xy. The elastic dipole is minus the formation energy's slope in the strain, with the atoms' chemical potentials fixed. The relaxation volume is that energy's slope in the pressure, where 1 Å³ is 6.24 meV/GPa. It's the crystal's change of volume at a fixed number of sites. An atom's listed neighbours are only its nearest, and may leave out bonds that are over about a tenth longer. A charged defect's values depend on where its electrons go, and have the Fermi level tied to the valence band's top unless they name the conduction band. Where a strain splits either edge, dipoles and slopes take its mean, while the series takes the highest valence state and the lowest conduction one. In this host two valleys of the valence band's top are nearly level, so its slope is a blend of theirs. Under biaxial strain the crystal is a film on the named plane with a free face, and under uniaxial stress a bar along the named direction with free sides, both by linear elasticity. Slopes are for the printed orientation under each equivalent plane or direction. The series takes at each sign the one that lowers the energy most, as if the defect could turn. Each charge is oriented and turned by itself, so the difference of two charges' printed slopes needn't be a level's. The values hold only for the printed form and its copies under the host's symmetry. Any form on an unlike site or along an unlike bond wasn't strained, though it can lie close in energy and have slopes of the other sign.", "notes": [], "host_crystal": {"space_group": "P-3m1", "a_b_c_Å": {"HSE06": [3.919, 3.919, 6.139], "DD-r²SCAN": [3.923, 3.923, 6.111], "r²SCAN": [3.935, 3.935, 6.127]}, "volume_per_atom_Å3": {"HSE06": 16.33, "DD-r²SCAN": 16.29, "r²SCAN": 16.43}, "bulk_modulus_GPa": {"HSE06": 117, "DD-r²SCAN": 121, "r²SCAN": 116}, "elastic_constants_in_HSE06_GPa": {"C11": 215, "C12": 127, "C13": 83, "C14": 35, "C24": -35, "C33": 138, "C44": 63, "C56": 35, "C66": 44}, "band_gap_eV": {"HSE06": 5.28, "DD-r²SCAN": 6.05, "r²SCAN": 4.23}, "gap_under_pressure_meV_per_GPa": {"HSE06": 5.2, "DD-r²SCAN": 3.0, "r²SCAN": 1.8}, "dipole_to_add_per_unit_charge_for_the_conduction_band_in_HSE06_eV": [3.6, 3.6, -1.3, 0.0, 0.0, 0.0]}, "states": [{"charge": 2, "net_spin_μB": 0, "structure_in_HSE06": {"point_group_within_0.1_Å": "m", "in_words": "One Sb has 6 O at 2.01 to 2.06 Å, and lies 0.21 Å from a site of La, which in the perfect crystal has 7 neighbours at a mean 2.53 Å. The host's other largest moves are O by 1.13 Å, O by 0.60 Å, O by 0.59 Å and O by 0.56 Å.", "nearest_atoms_Å": ["Sb 0.00 0.00 0.00", "O 1.50 0.86 -1.02", "O 0.00 -1.74 -1.00", "O -1.50 0.86 -1.02", "O 1.48 -0.84 1.15", "O -1.48 -0.84 1.15", "O 0.00 1.72 1.12", "O 0.00 -0.01 -3.78"]}, "Bader_charges_and_volumes_in_HSE06": "Sb +2.99 e and 9.5 Å³; the perfect host's La +2.13 e and 18.6 Å³; the perfect host's O -1.42 e and 14.8 Å³", "elastic_dipole_eV": {"HSE06": [-4.6, -4.3, 4.6, -0.7, 0.0, 0.0], "DD-r²SCAN": [-6.9, -6.5, 3.9, -0.6, 0.0, 0.0], "r²SCAN": [-6.8, -6.3, 5.3, -0.5, 0.0, 0.0]}, "relaxation_volume_Å3": {"HSE06": 1.6, "DD-r²SCAN": 0.0, "r²SCAN": 1.4}, "relaxation_volume_with_the_Fermi_level_at_the_conduction_band_Å3": {"HSE06": 3.2, "DD-r²SCAN": 1.0, "r²SCAN": 1.9}, "slopes_of_the_formation_energy": {"meV_per_%_of_biaxial_strain": {"(0 0 1)": {"HSE06": 144, "DD-r²SCAN": 183, "r²SCAN": 199}}, "meV_per_%_of_strain_under_uniaxial_stress": {"[1 0 0]": {"HSE06": 20, "DD-r²SCAN": 34, "r²SCAN": 38}, "[1 1 0], [0 1 0]": {"HSE06": 27, "DD-r²SCAN": 36, "r²SCAN": 38}}}}, {"charge": 0, "net_spin_μB": 0, "structure_in_HSE06": {"point_group_within_0.1_Å": "3m", "in_words": "One Sb has 4 O at 2.04 to 2.13 Å, and lies 0.24 Å from a site of La, which in the perfect crystal has 7 neighbours at a mean 2.53 Å. The host's other largest moves are O by 0.35 Å, O by 0.35 Å and O by 0.34 Å.", "nearest_atoms_Å": ["Sb 0.00 0.00 0.00", "O 0.00 0.00 -2.04", "O 0.00 -2.09 -0.40", "O 1.81 1.04 -0.39", "O -1.81 1.04 -0.39", "O 0.00 2.59 1.80", "O 2.27 -1.30 1.80", "O -2.27 -1.30 1.80"]}, "Bader_charges_and_volumes_in_HSE06": "Sb +1.92 e and 18.2 Å³", "elastic_dipole_eV": {"HSE06": [-1.5, -1.5, 0.3, 0.0, 0.0, 0.0], "DD-r²SCAN": [-2.4, -2.4, -0.2, 0.0, 0.0, 0.0], "r²SCAN": [-2.0, -2.0, -0.1, 0.0, 0.0, 0.0]}, "relaxation_volume_Å3": {"HSE06": -0.5, "DD-r²SCAN": -1.3, "r²SCAN": -1.1}, "slopes_of_the_formation_energy": {"meV_per_%_of_biaxial_strain": {"(0 0 1)": {"HSE06": 33, "DD-r²SCAN": 45, "r²SCAN": 40}}, "meV_per_%_of_strain_under_uniaxial_stress": {"[1 0 0], [1 1 0], [0 1 0]": {"HSE06": 6, "DD-r²SCAN": 9, "r²SCAN": 8}}}}, {"charge": -2, "net_spin_μB": 0, "structure_in_HSE06": {"point_group_within_0.1_Å": "1", "in_words": "One Sb has 3 O at 2.15 to 2.30 Å, and lies 0.79 Å from a site of La, which in the perfect crystal has 7 neighbours at a mean 2.53 Å. The host's other largest moves are O by 1.18 Å, O by 1.02 Å, O by 0.50 Å and O by 0.48 Å.", "nearest_atoms_Å": ["Sb 0.00 0.00 0.00", "O -1.26 -1.07 1.37", "O -1.42 1.56 0.50", "O 0.74 -2.09 -0.62", "O 0.93 3.00 1.65", "O 0.79 0.30 -3.46", "O -3.58 2.81 1.66"]}, "Bader_charges_and_volumes_in_HSE06": "Sb +0.71 e and 28.5 Å³", "elastic_dipole_eV": {"HSE06": [20.6, 19.3, 11.5, 3.5, 0.2, -3.0], "DD-r²SCAN": [19.7, 18.9, 10.2, 3.4, 0.2, -3.0], "r²SCAN": [20.0, 19.3, 8.9, 3.1, 0.2, -2.8]}, "relaxation_volume_Å3": {"HSE06": 20.2, "DD-r²SCAN": 18.0, "r²SCAN": 17.7}, "relaxation_volume_with_the_Fermi_level_at_the_conduction_band_Å3": {"HSE06": 18.5, "DD-r²SCAN": 17.0, "r²SCAN": 17.2}, "slopes_of_the_formation_energy": {"meV_per_%_of_biaxial_strain": {"(0 0 1)": {"HSE06": -261, "DD-r²SCAN": -257, "r²SCAN": -280}}, "meV_per_%_of_strain_under_uniaxial_stress": {"[1 0 0]": {"HSE06": -22, "DD-r²SCAN": -29, "r²SCAN": -34}, "[1 1 0]": {"HSE06": -11, "DD-r²SCAN": -16, "r²SCAN": -22}, "[0 1 0]": {"HSE06": -100, "DD-r²SCAN": -103, "r²SCAN": -104}}}}], "levels": [{"transition": "(+2/0)", "above_the_valence_band_eV": {"HSE06": 2.48, "DD-r²SCAN": 2.94, "r²SCAN": 1.71}, "growth_of_its_distance_from_the_valence_band_meV_per_GPa": {"HSE06": -6, "DD-r²SCAN": -4, "r²SCAN": -8}, "growth_of_its_distance_from_the_conduction_band_meV_per_GPa": {"HSE06": 12, "DD-r²SCAN": 7, "r²SCAN": 10}}, {"transition": "(0/-2)", "above_the_valence_band_eV": {"HSE06": 4.04, "DD-r²SCAN": 4.58, "r²SCAN": 3.35}, "growth_of_its_distance_from_the_valence_band_meV_per_GPa": {"HSE06": 64, "DD-r²SCAN": 60, "r²SCAN": 59}, "growth_of_its_distance_from_the_conduction_band_meV_per_GPa": {"HSE06": -59, "DD-r²SCAN": -57, "r²SCAN": -57}}], "agreement_of_the_methods": "Each of the defect's volumes and slopes has 3 methods. Of the 18 that aren't close to zero, they agree on every sign, and their range is a median 33% of the largest size. They agree on the order of the charges' volumes.", "series_in_HSE06": {"hydrostatic_pressure": {"volume_change_%": [-1.5, 0.0, 1.5], "pressure_GPa": [1.81, 0.0, -1.7], "band_gap_eV": [5.284, 5.28, 5.272], "charge_+2": {"change_in_formation_energy_meV": [12, 0, -25], "the_same_at_the_conduction_band_meV": [21, 0, -40], "mean_distance_from_Sb_to_its_6_nearest_O_Å": [2.03, 2.033, 2.036]}, "charge_0": {"change_in_formation_energy_meV": [-12, 0, -1], "mean_distance_from_Sb_to_its_4_nearest_O_Å": [2.103, 2.106, 2.108]}, "charge_-2": {"change_in_formation_energy_meV": [208, 0, -227], "mean_distance_from_Sb_to_its_3_nearest_O_Å": [2.196, 2.204, 2.212]}, "(+2/0)_above_the_valence_band_eV": [2.463, 2.475, 2.487], "(0/-2)_above_the_valence_band_eV": [4.148, 4.038, 3.925]}, "biaxial_strain_on_(0 0 1)": {"strain_%": [-2.0, -1.0, 0.0, 1.0, 2.0], "stress_GPa": [-5.24, -2.52, 0.0, 2.3, 4.39], "volume_change_per_unit_strain": 0.79, "band_gap_eV": [5.377, 5.353, 5.28, 5.163, 5.05], "rise_of_the_valence_top_beyond_its_mean_slope_meV": [62, 15, 0, 29, 56], "charge_+2": {"change_in_formation_energy_meV": [-230, -131, 0, 184, 323], "the_same_at_the_conduction_band_meV": [-36, 15, 0, -50, -137], "mean_distance_from_Sb_to_its_6_nearest_O_Å": [2.028, 2.031, 2.033, 2.035, 2.036]}, "charge_0": {"change_in_formation_energy_meV": [-90, -39, 0, 27, 40], "mean_distance_from_Sb_to_its_4_nearest_O_Å": [2.091, 2.098, 2.106, 2.113, 2.12]}, "charge_-2": {"change_in_formation_energy_meV": [349, 219, 0, -331, -683], "mean_distance_from_Sb_to_its_3_nearest_O_Å": [2.21, 2.205, 2.204, 2.205, 2.207]}, "(+2/0)_above_the_valence_band_eV": [2.545, 2.521, 2.475, 2.397, 2.334], "(0/-2)_above_the_valence_band_eV": [4.258, 4.167, 4.038, 3.859, 3.677]}, "uniaxial_stress_along_[1 0 0]_unless_another_is_named": {"strain_%": [-1.0, 0.0, 1.0], "stress_GPa": [-0.83, 0.0, 0.81], "volume_change_per_unit_strain": 0.13, "band_gap_eV": [5.257, 5.28, 5.249], "rise_of_the_valence_top_beyond_its_mean_slope_meV": [35, 0, 14], "charge_+2": {"direction": ["[1 1 0]", null, "[1 0 0]"], "change_in_formation_energy_meV": [35, 0, 41], "the_same_at_the_conduction_band_meV": [-10, 0, -20], "mean_distance_from_Sb_to_its_6_nearest_O_Å": [2.033, 2.033, 2.033]}, "charge_0": {"change_in_formation_energy_meV": [-9, 0, 6], "mean_distance_from_Sb_to_its_4_nearest_O_Å": [2.104, 2.106, 2.107]}, "charge_-2": {"direction": ["[1 1 0]", null, "[0 1 0]"], "change_in_formation_energy_meV": [-65, 0, -137], "mean_distance_from_Sb_to_its_3_nearest_O_Å": [2.205, 2.204, 2.206]}, "(+2/0)_above_the_valence_band_eV": [2.453, 2.475, 2.458], "(0/-2)_above_the_valence_band_eV": [4.01, 4.038, 3.967]}}, "run_times": ["HSE06 relaxation and search for lower states of the perfect supercell, in the DFT code (120 atoms): 48 s on one H200.", "HSE06 relaxation and search for lower states, in the DFT code, 3 runs (120 atoms): 28 to 35 s each on one H200.", "HSE06 relaxations and searches for lower states under strain of the perfect supercell, in the DFT code, 5 runs (120 atoms): 47 to 87 s each on one H200.", "HSE06 relaxations and searches for lower states under strain, in the DFT code, 3 runs (120 atoms): 165 to 193 s each on one H200.", "DD-r²SCAN relaxation and search for lower states of the perfect supercell, in the DFT code (120 atoms): 39 s on one H200.", "DD-r²SCAN relaxation and search for lower states, in the DFT code, 3 runs (120 atoms): 37 to 46 s each on one H200.", "r²SCAN relaxation and search for lower states of the perfect supercell, in the DFT code (120 atoms): 177 s on 8 vCPUs (AMD EPYC).", "r²SCAN relaxation and search for lower states, in the DFT code, 3 runs (120 atoms): 237 to 419 s each on 8 vCPUs (AMD EPYC, Intel Xeon)."]}